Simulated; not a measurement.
{"formula": "La6MgSn2S14", "space_group": "P3", "property": "band gap", "method": {"name": "HSE06, without phonons or spin–orbit coupling, but for the values that name the coupling", "program": "dft", "known_error": "In our tests on 150 semiconductors to which it gave 1 to 4 eV, HSE06 missed the measured gap by 0.3 eV on average, and was up to about 1 eV too narrow in ionic ones."}, "notes": ["HSE06's band edges were sought on its k-mesh, at points where the ground state's bands lie at or near their edges, and where its own levels pointed to a narrower gap. So a place that symmetry doesn't fix is usually taken from those bands, and is only rough.", "The change that spin–orbit coupling makes to the gap is from HSE06 made self-consistent with it.", "Coordinates of k are in the reciprocal axes of the conventional cell."], "values": {"band_gap_eV": 3.04, "gap_type": "indirect", "valence_top_at": "Γ", "conduction_bottom_at": "near k = (0.59, −0.29, 0.01)", "least_direct_gap_eV": 3.28, "least_direct_gap_at": "near k = (0.59, −0.29, 0.01)", "band_gap_with_spin_orbit_eV": 3.01, "least_direct_gap_with_spin_orbit_eV": 3.26}, "structure": {"cell": {"a": 10.38, "c": 6.04}, "sites": [["La", "3d", 0.1323, 0.3577, 0], ["La", "3d", 0.356, 0.2226, 0.4949], ["Mg", "1a", 0, 0, 0.7741], ["Sn", "1b", "1/3", "2/3", 0.4249], ["Sn", "1c", "2/3", "1/3", 0.9164], ["S", "1b", "1/3", "2/3", 0.8137], ["S", "1c", "2/3", "1/3", 0.3061], ["S", "3d", 0.0928, 0.5782, 0.2589], ["S", "3d", 0.0944, 0.2452, 0.5405], ["S", "3d", 0.2456, 0.1537, 0.0111], ["S", "3d", 0.5164, 0.0923, 0.7523]], "relaxed_in": "r²SCAN", "starting_structure": "a guess, made by putting other elements into another crystal's structure, and relaxing or resizing it with learned potentials"}, "ground_state": {"method": "r²SCAN", "program": "dft", "energy_above_hull_meV_per_atom": 0, "band_gap_eV": 2.44, "band_gap_with_spin_orbit_eV": 2.42, "magnetic_order": "none"}, "run_times": {"this_property": ["HSE06 single point with band energies (23 atoms, 24 k-points, bands at 4 k-points): 61 s on 32 vCPUs (AMD EPYC).", "HSE06 single point with band energies (23 atoms, 9 k-points, bands at 2 k-points): 55 s on 16 vCPUs (AMD EPYC).", "HSE06+SOC single point with band energies (23 atoms, 9 k-points, bands at 2 k-points): 3.3 min on 32 vCPUs (AMD EPYC).", "Together these used 2.6 vCPU-hours."]}}